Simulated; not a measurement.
{"material": "Im-3m Li(100) on Pcca BiGaO₃(100)", "family": "metals on semiconductors and insulators", "design": {"substrate": "BiGaO3", "film": "Li", "fit": 1}, "method": "Our DFT code. r²SCAN+rVV10 with PAW at 480 eV and a dipole correction, on two stoichiometric slabs that meet at one interface, in vacuum. A metal's slab is about 12 Å thick, and another's about 18 to 22 Å, or less in the densest crystals. The learned potential PET-MAD, with D3, thins the strained film, relaxes each slab's far face, and searches the placings of a few stored endings. It moves a magnetic metal, and some other magnets, only as a whole, and those thin as a usual metal does. For up to three pairs of endings, DFT then relaxes up to 6 Å on each side of the interface, with the rest of the film rigid, and the same atoms of each slab alone. The values are those of the pair with the highest work of separation less the cost of its two cuts, which is the potential's less what the bare slabs gain in DFT. Band edges are the unstrained bulk crystals' in HSE06, plus spin–orbit shifts from r²SCAN in VASP where an element is as heavy as Cu (in a magnet, only with Se, Br, Te or I). They are lined up by the atoms' potentials in each slab's middle, and followed to the interface along any field there. Where a metal's carriers enter r²SCAN's own bands, they are read just behind the relaxed atoms. The crystals were relaxed once beforehand in VASP's r²SCAN+rVV10, and PET-MAD ranked their faces.", "check_against_measurements": {"summary": "The barriers were compared with published measurements on 249 pairs, whatever face was measured and with a pair's two barriers related by its measured gap, and were 0.45 eV off for electrons and 0.53 for holes (root mean square), with the largest misses on wide gaps. Their differences between two substrates under one metal beat predicting none, though for electrons only narrowly without the gaps of over 5 eV, but those between two metals on one substrate didn't: they were 0.44 eV off against 0.38, though 70% of those measured at 0.2 eV or more had the right sign. The works were compared with those of 62 pairs, mostly from liquid drops on ceramics or glass and then raised by 28% (the median by which the solid metals' calculated surface energies exceed their liquids' measured surface tensions), and were 0.76 J/m² too high on average, most of all on nitrides, SiC and diamond, and their differences were worse than predicting none (1.04 against 0.54 J/m²). The dipole is unchecked. Where two metals' barriers were calculated to differ by 0.65 eV or more, the measured difference was typically a third of that, so a ranking of metals is the calculation's, and may not hold in real contacts. The 25 electron barriers that were calculated at 0.6 eV or less, with 1.5 eV or more for holes, were 0.5 eV too low on average. About a fifth of the library was added after this comparison: most of its magnets, ordered alloys and semimetals, every crystal of over 24 atoms, and those with Pr, Nd or a noble gas. Eleven electron barriers with those metals, seven of them Cr's, were then 0.77 eV off, or 0.43 without Cr on BN, which was 2.2 eV too low. Three more were stopped unfinished.", "properties": {"electron barrier": {"bar": "missed, with an error in a change of substrate of 0.63 eV, against a bar of 0.40 and 1.31 for predicting no change", "least_change_taken_as_resolved": "0.65 eV"}, "hole barrier": {"bar": "missed, with an error in a change of substrate of 0.80 eV, against a bar of 0.40 and 1.71 for predicting no change", "least_change_taken_as_resolved": "0.8 eV"}}, "failed": {"a barrier's change between two metals on one substrate": "an error of 0.44 eV, against a bar of 0.40 and 0.38 for predicting no change", "work of separation": "an error in a change of 1.04 J/m², against a bar of 0.45 and 0.54 for predicting no change"}}, "known_limit": "Against measurements of liquid metals on crystals with a gap, this method's works of separation did worse than predicting no change. They are those of ideal, clean faces, and can be many times the measured ones, above all on diamond, SiC and nitrides.", "no_result": "In the learned potential PET-MAD the two crystals' atoms mix at once, so the search found no abrupt interface.", "run_times": ["HSE06 band edges of a bulk crystal in our DFT code (20 atoms): 26 s on 60 vCPUs (AMD EPYC).", "r²SCAN+rVV10 potentials and edges of a bulk crystal in our DFT code (20 atoms): 7 s on 16 vCPUs (AMD EPYC)."]}